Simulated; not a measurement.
{"material": "P-4m2 Si₃Ge(112) [diamond structure (110)] on Pm-3m CsBr(110)", "family": "junctions of semiconductors and insulators", "design": {"substrate": "CsBr", "film": "Si3Ge", "fit": 1}, "method": "One abrupt interface between two stoichiometric slabs in vacuum, at 0 K, with the film strained to the substrate. Indices are on the axes of each space group's standard setting. Each crystal was relaxed beforehand in r²SCAN+rVV10 in VASP. The learned potential PET-MAD ranked its faces and endings, and with D3 chose the arrangement, and but for magnetic metals and some other magnets set the film's thinning and inner displacements and each slab's far face, which DFT holds as they are. r²SCAN+rVV10 in our DFT code (PAW, 480 eV, dipole correction) relaxed up to 6 Å on each side of the interface, and the same atoms of each slab alone, for up to three pairs of endings. The values are those of the pair with the highest work of separation less the cost of its two cuts, which is the potential's less what the bare slabs gain in DFT. Band edges are those of the unstrained bulk crystals in HSE06, plus any spin–orbit shift from r²SCAN in VASP, lined up by the atoms' potentials in each slab's middle, and followed to the interface along any field there.", "check_against_measurements": {"summary": "The valence offsets were compared with published measurements on 103 pairs, whatever face was measured, and the conduction offsets on 40, many of them derived from measured gaps. They were 0.91 and 0.93 eV off (root mean square). Half of the valence offsets were within 0.38 eV, but 19 missed by over 1 eV, and the worst by 3.9 eV. Sorted afterwards, those with a face that is said to be made neutral by a partly filled plane, or with a warning of a field, did no better than predicting no change, and those with a gap of over 6 eV were about 1.2 eV off. The work and the dipole are unchecked. About a fifth of the library was added after this comparison: most of its magnets, ordered alloys and semimetals, every crystal of over 24 atoms, and those with Pr, Nd or a noble gas.", "properties": {"valence offset": {"bar": "missed, with a mean error in a change of 0.92 eV, against a bar of 0.35 and 1.76 for predicting no change", "least_change_taken_as_resolved": "0.95 eV"}, "conduction offset": {"bar": "missed, with a mean error in a change of 0.70 eV, against a bar of 0.35 and 1.42 for predicting no change", "least_change_taken_as_resolved": "0.95 eV"}}}, "warnings": ["Si₃Ge is a small ordered cell, which stands for a crystal whose mixed atoms are usually disordered. Its gap and band edges may differ from a random one's by a few tenths of an eV.", "Nothing tests how far the two crystals would react in time, or whether this interface could be grown. Other faces, endings or oxygen contents can give very different values."], "caution": "Some of these results are doubtful; see the notes after them.", "substrate": {"formula": "CsBr", "space_group": "Pm-3m", "lattice_lengths_A": [4.271, 4.271, 4.271], "face": "(110)", "cells_in_the_ending": 1, "outer_planes_before_relaxing": "CsBr, CsBr at 3.0 Å", "on_the_relaxed_bare_face": "each element's outermost atom lies at a depth of 0.0 Å for Br and 0.0 Å for Cs", "hse06_gap_eV": 5.57, "r2scan_rvv10_gap_without_spin_orbit_coupling_eV": 5.26, "spin_orbit_coupling_included": true, "bare_ionisation_energy_eV": 6.07, "bare_electron_affinity_eV": 0.5}, "film": {"formula": "Si3Ge", "space_group": "P-4m2", "lattice_lengths_A": [3.868, 3.868, 5.496], "face": "(112)", "cells_in_the_ending": 1, "outer_planes_before_relaxing": "Si₃Ge, Si₃Ge at 2.0 Å", "on_the_relaxed_bare_face": "each element's outermost atom lies at a depth of 0.0 Å for Ge and 0.2 Å for Si", "note": "The lattice lengths are the unstrained crystal's, and the bare levels the strained film's.", "hse06_gap_eV": 0.82, "r2scan_rvv10_gap_without_spin_orbit_coupling_eV": 0.47, "spin_orbit_coupling_included": true, "bare_ionisation_energy_eV": 5.17, "bare_electron_affinity_eV": 4.35}, "fit": "2 cells of Si₃Ge(112) on 3 of CsBr(110), with [11-1] along [1-11], in 77.4 Å² and 140 atoms; the film is strained by −4.4% and −4.6% in the plane and +3.1% along its normal", "values": {"valence_offset_eV": 3.22, "conduction_offset_eV": -1.52, "work_of_separation_J_per_m2": 0.32, "shortest_distance_across_A": 2.37, "interface_dipole_eV": 2.33, "alignment": "straddling (type I), with the lower conduction edge in Si₃Ge and the higher valence edge in Si₃Ge"}, "standard_errors": {}, "definitions": {"valence_offset_eV": "The film's valence edge less the substrate's.", "conduction_offset_eV": "The film's conduction edge less the substrate's.", "work_of_separation_J_per_m2": "The energy to part the interface into two relaxed slabs, with the film still strained.", "shortest_distance_across_A": "The shortest distance between an atom of the substrate and one of the film.", "interface_dipole_eV": "How far joining raises the film's levels against the substrate's, from where a common vacuum level puts them."}, "search": ["the learned potential PET-MAD, with D3's dispersion, relaxed 32 placings, and has a work of separation of 0.30 J/m² for this one", "CsBr ends, before relaxing and in one cell of its face, in CsBr, CsBr at 3.0 Å", "Si₃Ge ends, before relaxing and in one cell of its face, in Si₃Ge, Si₃Ge at 2.0 Å", "Si₃Ge's indices are on its ordered cell's axes, and its (112) is the (110) face of its parent diamond structure", "the far face of Si₃Ge, away from the interface, is capped with hydrogen, which the count of atoms includes"], "other_endings": [], "bonding": "shortest distance across 2.37 Å (Si–Br, the film's atom first); contacts within 1.17 times their covalent radii and 0.7 Å of both atoms' shortest: Si–Br 1.3 per nm² at 2.37 Å, Ge–Cs 3.9 per nm² at 3.53–4.15 Å, Si–Cs 5.2 per nm² at 3.68–4.10 Å", "structure": {"cell_A": [[4.271, 6.04, 0.0], [-8.542, 6.04, 0.0], [0.0, 0.0, 56.0]], "symbols": "Cs Br Cs Br Cs Br Cs Br Cs Br Cs Br Cs Br Cs Br Cs Br Cs Br Cs Br Cs Br Cs Br Cs Br Cs Br Cs Br Cs Br Cs Br Si Ge Si Si Si Ge Si Si Si Ge Si Si Si Ge Si Si Si Ge Si Si Si Ge Si Si Si Ge Si Si Si Ge Si Si Si Ge Si Si Si Ge Si Si Si Ge Si Si Si Ge Si Si H H H H Si Ge Si Si Si Ge Si Si Si Ge Si Si Si Ge Si Si Si Ge Si Si Si Ge Si Si Si Ge Si Si Si Ge Si Si Si Ge Si Si Si Ge Si Si Si Ge Si Si Si Ge Si Si H H H H", "substrate_atoms": 36, "positions_from_the_learned_potential_A": [[-4.27, 9.06, 6.96], [-6.41, 6.04, 6.95], [-4.26, 6.05, 9.97], [-2.14, 9.06, 9.96], [-4.27, 9.06, 13.0], [-2.14, 6.04, 13.0], [-4.27, 6.04, 16.02], [-2.14, 9.06, 16.02], [-4.24, 9.05, 19.11], [-2.13, 5.96, 19.18], [-4.25, 6.44, 22.47], [-1.82, 9.15, 21.98], [0.0, 3.02, 6.96], [2.13, 6.04, 6.95], [-8.53, 6.05, 9.97], [2.13, 3.02, 9.96], [0.0, 3.02, 13.0], [-6.41, 6.04, 13.0], [0.0, 0.0, 16.02], [-6.41, 9.06, 16.02], [0.1, 3.02, 18.95], [-6.4, 6.06, 19.04], [-4.11, 11.8, 22.34], [1.95, 3.02, 21.96], [0.0, 9.06, 6.96], [-2.14, 6.04, 6.95], [0.01, 6.05, 9.97], [-2.14, 3.02, 9.96], [0.0, 9.06, 13.0], [2.14, 6.04, 13.0], [0.0, 6.04, 16.02], [-2.14, 3.02, 16.02], [-4.32, 3.08, 18.95], [2.19, 6.15, 19.14], [0.11, 6.12, 22.11], [-1.99, 2.16, 24.18], [-6.22, 5.28, 47.89], [-4.03, 6.04, 47.88], [-1.9, 9.03, 47.85], [-4.1, 8.37, 47.85], [-0.89, 8.31, 45.88], [-7.22, 6.02, 45.88], [-5.11, 9.04, 45.86], [-3.02, 5.34, 45.86], [-4.1, 8.3, 43.9], [-1.9, 9.05, 43.88], [-4.04, 6.02, 43.87], [-6.22, 5.33, 43.85], [-3.03, 5.28, 41.9], [-5.1, 9.05, 41.89], [-7.25, 6.02, 41.88], [-0.89, 8.35, 41.86], [-6.23, 5.29, 39.9], [-4.03, 6.03, 39.89], [-1.9, 9.05, 39.88], [-4.09, 8.35, 39.86], [-0.88, 8.32, 37.9], [-7.23, 6.04, 37.89], [-5.1, 9.05, 37.88], [-3.01, 5.34, 37.86], [-4.08, 8.33, 35.9], [-1.88, 9.07, 35.89], [-4.03, 6.04, 35.88], [-6.21, 5.35, 35.86], [-3.01, 5.31, 33.9], [-5.08, 9.08, 33.89], [-7.23, 6.05, 33.88], [-0.87, 8.38, 33.86], [-6.21, 5.32, 31.9], [-4.01, 6.06, 31.89], [-1.88, 9.07, 31.88], [-4.07, 8.38, 31.87], [-0.89, 8.34, 29.92], [-7.23, 6.06, 29.86], [-5.09, 9.06, 29.88], [-2.99, 5.36, 29.86], [-4.34, 8.2, 27.82], [-2.03, 8.85, 27.89], [-4.14, 5.89, 27.9], [-6.37, 5.17, 27.79], [-3.32, 5.26, 25.82], [-4.5, 9.15, 25.42], [-6.65, 6.23, 25.62], [-0.7, 7.6, 26.36], [-7.0, 5.83, 49.03], [-3.21, 5.5, 49.05], [-1.16, 8.47, 49.02], [-4.86, 8.92, 49.01], [-1.94, 2.26, 47.89], [0.24, 3.02, 47.88], [2.37, 6.01, 47.85], [0.17, 5.35, 47.85], [3.38, 5.29, 45.88], [-2.95, 3.01, 45.88], [-0.83, 6.02, 45.86], [1.25, 2.32, 45.86], [0.17, 5.28, 43.9], [2.37, 6.03, 43.88], [0.23, 3.0, 43.87], [-1.95, 2.31, 43.85], [1.24, 2.26, 41.9], [-0.83, 6.03, 41.89], [-2.98, 3.0, 41.88], [3.38, 5.33, 41.86], [-1.95, 2.27, 39.9], [0.24, 3.01, 39.89], [2.37, 6.03, 39.88], [0.18, 5.33, 39.86], [3.39, 5.3, 37.9], [-2.96, 3.02, 37.89], [-0.83, 6.03, 37.88], [1.26, 2.32, 37.86], [0.19, 5.31, 35.9], [2.39, 6.05, 35.89], [0.24, 3.02, 35.88], [-1.94, 2.33, 35.86], [1.26, 2.29, 33.9], [-0.81, 6.06, 33.89], [-2.96, 3.03, 33.88], [3.4, 5.36, 33.86], [-1.93, 2.3, 31.9], [0.26, 3.04, 31.89], [2.39, 6.05, 31.88], [0.2, 5.36, 31.87], [3.39, 5.31, 29.93], [-2.91, 3.03, 29.86], [-0.79, 6.07, 29.87], [1.26, 2.38, 29.85], [0.23, 5.63, 27.78], [2.56, 6.11, 27.87], [0.39, 3.28, 27.83], [-1.75, 2.4, 27.86], [-6.52, 8.43, 26.37], [-0.94, 5.45, 25.45], [-3.13, 2.95, 26.07], [-4.32, 11.33, 26.35], [-2.73, 2.81, 49.03], [1.06, 2.48, 49.05], [3.11, 5.45, 49.02], [-0.59, 5.9, 49.01]], "relaxed_positions_A": [[-4.27, 9.06, 6.96], [-6.41, 6.04, 6.95], [-4.26, 6.05, 9.97], [-2.14, 9.06, 9.96], [-4.27, 9.06, 13.0], [-2.14, 6.04, 13.0], [-4.27, 6.04, 16.02], [-2.14, 9.06, 16.02], [-4.25, 9.04, 19.12], [-2.13, 5.94, 19.15], [-4.31, 6.38, 22.46], [-1.87, 9.11, 21.96], [0.0, 3.02, 6.96], [2.13, 6.04, 6.95], [-8.53, 6.05, 9.97], [2.13, 3.02, 9.96], [0.0, 3.02, 13.0], [-6.41, 6.04, 13.0], [0.0, 0.0, 16.02], [-6.41, 9.06, 16.02], [0.09, 3.02, 18.97], [-6.41, 6.05, 19.03], [-4.15, 11.79, 22.27], [1.94, 3.02, 21.96], [0.0, 9.06, 6.96], [-2.14, 6.04, 6.95], [0.01, 6.05, 9.97], [-2.14, 3.02, 9.96], [0.0, 9.06, 13.0], [2.14, 6.04, 13.0], [0.0, 6.04, 16.02], [-2.14, 3.02, 16.02], [-4.33, 3.06, 18.97], [2.18, 6.16, 19.12], [0.07, 6.11, 22.09], [-1.95, 2.14, 24.12], [-6.23, 5.29, 47.86], [-4.04, 6.05, 47.85], [-1.92, 9.04, 47.83], [-4.11, 8.38, 47.83], [-0.91, 8.32, 45.86], [-7.24, 6.03, 45.86], [-5.12, 9.05, 45.84], [-3.04, 5.34, 45.83], [-4.12, 8.31, 43.88], [-1.92, 9.06, 43.86], [-4.05, 6.03, 43.85], [-6.23, 5.34, 43.83], [-3.05, 5.29, 41.88], [-5.12, 9.06, 41.87], [-7.27, 6.03, 41.86], [-0.91, 8.36, 41.84], [-6.24, 5.3, 39.88], [-4.05, 6.04, 39.87], [-1.92, 9.05, 39.86], [-4.1, 8.36, 39.84], [-0.9, 8.33, 37.88], [-7.24, 6.05, 37.87], [-5.12, 9.06, 37.86], [-3.03, 5.35, 37.84], [-4.1, 8.33, 35.88], [-1.9, 9.08, 35.87], [-4.05, 6.05, 35.86], [-6.23, 5.36, 35.84], [-3.03, 5.32, 33.88], [-5.1, 9.08, 33.87], [-7.25, 6.06, 33.86], [-0.89, 8.38, 33.84], [-6.22, 5.33, 31.88], [-4.03, 6.07, 31.87], [-1.9, 9.08, 31.86], [-4.08, 8.39, 31.84], [-0.9, 8.36, 29.9], [-7.21, 6.05, 29.82], [-5.1, 9.06, 29.85], [-3.01, 5.36, 29.84], [-4.29, 8.23, 27.8], [-1.99, 8.89, 27.85], [-4.06, 5.93, 27.83], [-6.28, 5.22, 27.74], [-3.21, 5.24, 25.77], [-4.56, 9.11, 25.41], [-6.75, 6.21, 25.58], [-0.67, 7.6, 26.33], [-7.02, 5.84, 49.01], [-3.22, 5.51, 49.03], [-1.18, 8.48, 49.0], [-4.88, 8.92, 48.99], [-1.96, 2.27, 47.86], [0.23, 3.03, 47.85], [2.35, 6.02, 47.83], [0.16, 5.36, 47.83], [3.36, 5.3, 45.86], [-2.97, 3.01, 45.86], [-0.85, 6.03, 45.84], [1.23, 2.32, 45.83], [0.16, 5.29, 43.88], [2.35, 6.04, 43.86], [0.22, 3.01, 43.85], [-1.96, 2.32, 43.83], [1.23, 2.27, 41.88], [-0.85, 6.04, 41.87], [-3.0, 3.01, 41.86], [3.36, 5.34, 41.84], [-1.97, 2.28, 39.88], [0.23, 3.02, 39.87], [2.35, 6.03, 39.86], [0.17, 5.34, 39.84], [3.37, 5.31, 37.88], [-2.97, 3.03, 37.87], [-0.85, 6.04, 37.86], [1.24, 2.33, 37.84], [0.17, 5.31, 35.88], [2.37, 6.06, 35.87], [0.22, 3.03, 35.86], [-1.96, 2.34, 35.84], [1.25, 2.3, 33.88], [-0.83, 6.06, 33.87], [-2.98, 3.04, 33.86], [3.38, 5.36, 33.84], [-1.95, 2.31, 31.88], [0.25, 3.05, 31.87], [2.37, 6.06, 31.86], [0.19, 5.37, 31.84], [3.41, 5.31, 29.93], [-2.93, 3.03, 29.83], [-0.82, 6.08, 29.85], [1.26, 2.37, 29.85], [0.21, 5.63, 27.77], [2.53, 6.1, 27.88], [0.38, 3.27, 27.86], [-1.75, 2.38, 27.84], [-6.6, 8.41, 26.36], [-0.88, 5.46, 25.42], [-3.11, 2.94, 26.03], [-4.42, 11.32, 26.34], [-2.75, 2.82, 49.01], [1.05, 2.49, 49.03], [3.09, 5.46, 49.0], [-0.6, 5.9, 48.99]], "largest_force_eV_per_A": 0.029}, "notes_on_the_results": {"warnings": ["The slab of Si₃Ge carries a field, by which its levels are put 0.13 eV higher at the interface than in its middle. The values are less sure for that.", "Alone, the slab of Si₃Ge has states deep in its gap, as a face that isn't fully reconstructed does. Its bare levels, the dipole and the work may therefore be far from a real surface's, and so may the line-up where the crystals hardly bond.", "The joined cell has rearranged, moving an atom of Br in CsBr by 2.2 Å, and another search could end elsewhere.", "The crystals have begun to react or mix, and the values include that. These atoms have lost at least half of their shortest bonds to their own crystal, and are bonded to the other: 1 Br of CsBr (from Cs to Si)."]}, "run_times": ["structure search with the learned potential PET-MAD and D3 (140 atoms): 226 s on 16 vCPUs (Intel Xeon).", "r²SCAN+rVV10 potentials and edges of a bulk crystal in our DFT code, 2 runs (2 to 4 atoms): 4 s each on 16 vCPUs (AMD EPYC, Intel Xeon).", "HSE06 band edges of a bulk crystal in our DFT code, 2 runs (2 to 4 atoms): 6 to 7 s each on 16 vCPUs (AMD EPYC).", "r²SCAN+rVV10 relaxation of a slab in our DFT code, 3 runs (36 to 140 atoms): 21 to 159 s each on 16 vCPUs (AMD EPYC, Intel Xeon).", "r²SCAN+rVV10 single point of a slab in our DFT code, 3 runs (36 to 140 atoms): 13 to 105 s each on 16 vCPUs (AMD EPYC)."]}